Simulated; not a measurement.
{"formula": "Cu3SiSeS3", "space_group": "Cm", "property": "plasma frequency and Fermi velocity", "method": {"name": "r²SCAN", "program": "The DFT code and BoltzTraP2 26.3.1", "known_error": "In our tests on 28 metals, its plasma frequencies missed the measured ones by 13% in the median and were mostly too high, most of all in the magnets Fe and FeSn, at 1.7 and 2.6 times the measured."}, "notes": ["BoltzTraP2 interpolated the bands from 380 irreducible k-points. The sums over the Fermi surface are at 300 K, without spin–orbit coupling. The plasma frequency is Drude's, unscreened. All electrons are taken to have one mean free path λ, which isn't calculated. Correlations that make electrons heavier are left out."], "structure": {"cell": {"a": 7.477, "b": 7.376, "c": 6.444, "beta": 125.28}, "sites": [["Cu", "2a", 0, 0, 0], ["Cu", "4b", 0.0036, 0.2653, 0.523], ["Si", "2a", 0.4891, 0, 0.007], ["Se", "2a", 0.8652, 0, 0.2612], ["S", "2a", 0.3746, 0, 0.2472], ["S", "4b", 0.3753, 0.2375, 0.7679]], "relaxed_in": "r²SCAN", "starting_structure": "a guess, made by putting other elements into another crystal's structure, and relaxing or resizing it with learned potentials"}, "values": {"plasma_frequency_eV": 2.53, "rms_fermi_velocity_1e5_m_per_s": 2.33, "resistivity_times_mean_free_path_1e-16_ohm_m2": 19.7, "lowest_plasma_frequency_eV": 2.39, "highest_plasma_frequency_eV": 2.77, "resistivity_times_mean_free_path_along_best_axis_1e-16_ohm_m2": 16.0, "resistivity_times_mean_free_path_along_worst_axis_1e-16_ohm_m2": 24.4}, "ground_state": {"method": "r²SCAN", "program": "dft", "energy_above_hull_meV_per_atom": 4, "magnetic_order": "none"}, "notes_on_the_results": {"notes": ["The plasma frequency is 2.77 eV along b, 2.42 at 14° from [101] and 2.39 at 4° from [10−1], with a root mean square of 2.53. On their own k-mesh, these sums have 0.82 states per eV and atom at the Fermi level.", "The resistivity times λ is 16.0 × 10⁻¹⁶ Ω m² along b, 20.6 at 6° from a and 24.4 at 6° from the normal to the ab plane, with a harmonic mean of 19.7."]}, "run_times": {"this_property": ["r²SCAN single point with band energies, 3 runs (8 atoms, 320 k-points): from 15 s (bands at 160 k-points) to 25 s (bands at 380 k-points) on 16 vCPUs (AMD EPYC), summing to 64 s.", "BoltzTraP2, band interpolation and Boltzmann transport, 2 runs (8 atoms, 3 bands): 2 s (160 irreducible k-points) and 2 s (380 irreducible k-points) on 4 vCPUs (Intel Xeon).", "Together these used 17 vCPU-minutes."]}}